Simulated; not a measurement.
{"formula": "Mg6Sb5", "space_group": "R-3c", "property": "plasma frequency and Fermi velocity", "method": {"name": "r²SCAN+rVV10", "program": "The DFT code and BoltzTraP2 26.3.1", "known_error": "In our tests on 28 metals, its plasma frequencies missed the measured ones by 13% in the median and were mostly too high, most of all in the magnets Fe and FeSn, at 1.7 and 2.6 times the measured."}, "notes": ["BoltzTraP2 interpolated the bands from 125 irreducible k-points. The sums over the Fermi surface are at 300 K, without spin–orbit coupling. The plasma frequency is Drude's, unscreened. All electrons are taken to have one mean free path λ, which isn't calculated. Correlations that make electrons heavier are left out."], "values": {"plasma_frequency_eV": 1.87, "rms_fermi_velocity_1e5_m_per_s": 2.49, "resistivity_times_mean_free_path_1e-16_ohm_m2": 37.1, "lowest_plasma_frequency_eV": 1.77, "highest_plasma_frequency_eV": 1.91, "resistivity_times_mean_free_path_along_best_axis_1e-16_ohm_m2": 35.7, "resistivity_times_mean_free_path_along_worst_axis_1e-16_ohm_m2": 40.4}, "structure": {"cell": {"a": 12.791, "c": 13.099}, "sites": [["Mg", "36f", 0.0747, 0.2424, 0.4125], ["Sb", "12c", 0, 0, 0.142], ["Sb", "18e", 0.3424, 0, 0.25]], "relaxed_in": "r²SCAN+rVV10", "starting_structure": "a guess, made by putting other elements into another crystal's structure, and relaxing or resizing it with learned potentials"}, "ground_state": {"method": "r²SCAN+rVV10", "program": "dft", "energy_above_hull_meV_per_atom": 103, "magnetic_order": "none"}, "notes_on_the_results": {"notes": ["The plasma frequency is 1.91 eV in the ab plane and 1.77 along c, with a root mean square of 1.87. On their own k-mesh, these sums have 0.60 states per eV and atom at the Fermi level.", "The resistivity times λ is 35.7 × 10⁻¹⁶ Ω m² in the ab plane and 40.4 along c, with a harmonic mean of 37.1.", "The remaining notes are on the crystal's structure and ground state.", "The ground state's Fermi level lies about 0.2 eV below a gap of about 0.8 eV, with 2 holes between them for every 22 atoms."]}, "run_times": {"this_property": ["r²SCAN+rVV10 single point with band energies, 5 runs (22 atoms, 108 k-points): from 13 s (bands at 23 k-points) to 64 s (bands at 320 k-points) on 16 vCPUs (AMD EPYC), summing to 3.4 min.", "BoltzTraP2, band interpolation and Boltzmann transport, 3 runs (22 atoms, 7 bands): from 2 s (23 irreducible k-points) to 2 s (125 irreducible k-points) on 4 vCPUs (Intel Xeon), summing to 6 s.", "Together these used 55 vCPU-minutes."]}}